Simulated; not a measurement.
{"series": "Local modes of Zn_Ga–F_i in wurtzite GaN, by charge", "what_changes": "the charge", "about": "These values are gathered from the members' own records, and the series may have further members that aren't given here. A pair of members is compared in the methods that have both. The methods disagree on it if two put it in opposite orders, each by more than any stated margin, and it's otherwise too close to tell if one is within that margin. Signs are counted likewise. A percentage is null where the mean size is within the margin. Agreement between methods doesn't show that they're right.", "quantities": [{"quantity": "the harmonic wavenumber of the highest local vibrational mode of the defect's light atoms and their neighbours, in cm⁻¹", "methods_and_checks": ["Plane-wave PAW DFT in VASP, by finite displacements, in cells of 64 to 224 sites. Each method relaxes the defect itself, on one fixed lattice. A mode counts as local only outside the host's phonon bands, so a defect with none may still vibrate faster than one whose mode lies in a gap between them. Another method's value is for the mode that is highest in r²SCAN, though it may not be that method's own highest. It's r²SCAN's value times their ratio, which may be from a smaller cell or fewer k-points. A small v is a vacancy. For modes of heavier atoms, r²SCAN passed a check against 45 measured lines in semiconductors, with none in an oxide. It found no mode for one. Its harmonic values of the rest were 2.0% off on average and 9% at worst, and its changes between defects in one host were 8% off, with the right sign in 269 of the 270 that were over 3%. HSE06 was about 2% off, and PBEsol and RPBE 3 to 4% too low."], "members": [{"member": "-1", "note": "In r²SCAN it lies 4% above the host's phonon bands, but so near them that the longest longitudinal optical waves, which the cell lacks, may reach it. It's mostly a motion of the atoms about the light ones.", "r²SCAN": 773.0, "HSE06": 772.0, "PBEsol": 746.0, "RPBE": 760.0}, {"member": "0", "note": "In r²SCAN it lies 3% above the host's phonon bands, but so near them that the longest longitudinal optical waves, which the cell lacks, may reach it. The light atom with the largest share is F (38%), which is nearest to N at 1.52 Å and Zn at 1.94 Å. Its form may be metastable in r²SCAN.", "r²SCAN": 766.0, "HSE06": 883.0}], "agreement": {"margin": 10.0, "all methods": {"on_each_member's_sign": {"agree": 2, "disagree": 0}, "on_each_pair's_order": {"agree": 0, "disagree": 0, "too_close_to_tell": 1}}, "HSE06 against r²SCAN": {"on_each_member's_sign": {"agree": 2, "disagree": 0}, "on_each_pair's_order": {"agree": 0, "disagree": 0, "too_close_to_tell": 1}, "mean_difference": 58.0, "mean_absolute_difference_as_percent_of_the_mean_size": 7.7, "mean_absolute_difference_in_changes_between_members_as_percent_of_their_mean_size": null}}}]}